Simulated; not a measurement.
{"material": "F-43m ScPtSb(110) on F-43m ScNiBi(110)", "family": "junctions of semiconductors and insulators", "design": {"substrate": "ScNiBi", "film": "ScPtSb", "fit": 1}, "method": "One abrupt interface between two stoichiometric slabs in vacuum, at 0 K, with the film strained to the substrate. Indices are on the axes of each space group's standard setting. Each crystal was relaxed beforehand in r²SCAN+rVV10 in VASP. The learned potential PET-MAD ranked its faces and endings, and with D3 chose the arrangement, and but for magnetic metals and some other magnets set the film's thinning and inner displacements and each slab's far face, which DFT holds as they are. r²SCAN+rVV10 in our DFT code (PAW, 480 eV, dipole correction) relaxed up to 6 Å on each side of the interface, and the same atoms of each slab alone, for up to three pairs of endings. The values are those of the pair with the highest work of separation less the cost of its two cuts, which is the potential's less what the bare slabs gain in DFT. Band edges are those of the unstrained bulk crystals in HSE06, plus any spin–orbit shift from r²SCAN in VASP, lined up by the atoms' potentials in each slab's middle, and followed to the interface along any field there.", "check_against_measurements": {"summary": "The valence offsets were compared with published measurements on 103 pairs, whatever face was measured, and the conduction offsets on 40, many of them derived from measured gaps. They were 0.91 and 0.93 eV off (root mean square). Half of the valence offsets were within 0.38 eV, but 19 missed by over 1 eV, and the worst by 3.9 eV. Sorted afterwards, those with a face that is said to be made neutral by a partly filled plane, or with a warning of a field, did no better than predicting no change, and those with a gap of over 6 eV were about 1.2 eV off. The work and the dipole are unchecked. About a fifth of the library was added after this comparison: most of its magnets, ordered alloys and semimetals, every crystal of over 24 atoms, and those with Pr, Nd or a noble gas.", "properties": {"valence offset": {"bar": "missed, with a mean error in a change of 0.92 eV, against a bar of 0.35 and 1.76 for predicting no change", "least_change_taken_as_resolved": "0.95 eV"}, "conduction offset": {"bar": "missed, with a mean error in a change of 0.70 eV, against a bar of 0.35 and 1.42 for predicting no change", "least_change_taken_as_resolved": "0.95 eV"}}}, "known_limit": "Our DFT code often warns that a k-mesh, which is shifted off Γ, lacks the crystal's symmetry. For 107 bulk crystals with that warning, the HSE06 gaps were within 0.1 eV of VASP's. Its effect on the slabs is untested.", "warnings": ["Spin–orbit coupling may close or invert ScNiBi's gap, which these edges don't allow for, so they may be out by a few tenths of an eV.", "Nothing tests whether the two crystals would react, or whether this interface could be grown. Other faces, endings or oxygen contents can give very different values."], "caution": "Some of these results are doubtful; see the notes after them.", "substrate": {"formula": "ScNiBi", "space_group": "F-43m", "lattice_lengths_A": [6.195, 6.195, 6.195], "face": "(110)", "cells_in_the_ending": 1, "outer_planes_before_relaxing": "ScNiBi, ScNiBi at 2.2 Å", "hse06_gap_eV": 0.2, "r2scan_rvv10_gap_without_spin_orbit_coupling_eV": 0.26, "spin_orbit_coupling_included": true, "bare_ionisation_energy_eV": 3.84, "bare_electron_affinity_eV": 3.64}, "film": {"formula": "ScPtSb", "space_group": "F-43m", "lattice_lengths_A": [6.338, 6.338, 6.338], "face": "(110)", "cells_in_the_ending": 1, "outer_planes_before_relaxing": "ScPtSb, ScPtSb at 2.2 Å", "note": "The lattice lengths are the unstrained crystal's, and the bare levels the strained film's.", "hse06_gap_eV": 0.78, "r2scan_rvv10_gap_without_spin_orbit_coupling_eV": 0.75, "spin_orbit_coupling_included": true, "bare_ionisation_energy_eV": 3.97, "bare_electron_affinity_eV": 3.19}, "fit": "1 cell of ScPtSb(110) on 1 of ScNiBi(110), with [1-10] along [1-10], in 27.1 Å² and 63 atoms; the film is strained by −2.3% and −2.3% in the plane and +1.9% along its normal", "values": {"valence_offset_eV": 0.19, "conduction_offset_eV": 0.76, "work_of_separation_J_per_m2": 3.07, "shortest_distance_across_A": 2.58, "interface_dipole_eV": 0.32, "alignment": "staggered (type II), with the lower conduction edge in ScNiBi and the higher valence edge in ScPtSb"}, "standard_errors": {}, "definitions": {"valence_offset_eV": "The film's valence edge less the substrate's.", "conduction_offset_eV": "The film's conduction edge less the substrate's.", "work_of_separation_J_per_m2": "The energy to part the interface into two relaxed slabs, with the film still strained.", "shortest_distance_across_A": "The shortest distance between an atom of the substrate and one of the film.", "interface_dipole_eV": "How far joining raises the film's levels against the substrate's, from where a common vacuum level puts them."}, "search": ["the learned potential PET-MAD, with D3's dispersion, relaxed 32 placings, and has a work of separation of 3.04 J/m² for this one", "ScNiBi ends, before relaxing and in one cell of its face, in ScNiBi, ScNiBi at 2.2 Å", "ScPtSb ends, before relaxing and in one cell of its face, in ScPtSb, ScPtSb at 2.2 Å"], "other_endings": [], "bonding": "shortest distance across 2.58 Å (Sb–Ni, the film's atom first); contacts within 1.17 times their covalent radii and 0.7 Å of both atoms' shortest: Sb–Ni 3.7 per nm² at 2.58 Å, Sc–Ni 3.7 per nm² at 2.69 Å, Pt–Sc 3.7 per nm² at 2.74 Å, Pt–Bi 3.7 per nm² at 2.84 Å, Sb–Sc 7.4 per nm² at 3.10 Å, Sc–Bi 7.4 per nm² at 3.15 Å", "structure": {"cell_A": [[4.381, 0.0, 0.0], [0.0, 6.195, 0.0], [0.0, 0.0, 60.48]], "symbols": "Sc Ni Bi Sc Ni Bi Sc Ni Bi Sc Ni Bi Sc Ni Bi Sc Ni Bi Sc Ni Bi Sc Ni Bi Sc Ni Bi Sc Ni Bi Sc Ni Bi Sc Pt Sb Sc Pt Sb Sc Pt Sb Sc Pt Sb Sc Pt Sb Sc Pt Sb Sc Pt Sb Sc Pt Sb Sc Pt Sb Sc Pt Sb", "substrate_atoms": 33, "positions_from_the_learned_potential_A": [[4.38, 0.11, 8.06], [2.19, 1.65, 8.13], [0.0, 3.16, 7.75], [2.19, 3.09, 10.07], [0.0, 4.64, 10.12], [2.19, 6.18, 10.15], [0.0, 0.0, 12.32], [2.19, 1.55, 12.32], [0.0, 3.1, 12.31], [2.19, 3.1, 14.49], [0.0, 4.65, 14.49], [2.19, 0.0, 14.49], [4.38, 0.0, 16.68], [2.19, 1.55, 16.68], [0.0, 3.1, 16.68], [2.19, 3.1, 18.87], [4.38, 4.65, 18.87], [2.19, 0.0, 18.87], [0.0, 0.0, 21.06], [2.19, 1.55, 21.06], [4.38, 3.1, 21.06], [2.19, 3.1, 23.25], [0.0, 4.65, 23.25], [2.19, 0.0, 23.25], [4.38, 6.19, 25.43], [2.19, 1.55, 25.43], [0.0, 3.09, 25.42], [2.19, 3.09, 27.6], [4.38, 4.65, 27.59], [2.19, 6.19, 27.61], [4.38, 6.19, 29.8], [2.19, 1.51, 29.82], [4.38, 3.06, 29.75], [4.38, 0.05, 52.45], [2.19, 1.64, 52.36], [4.38, 3.23, 52.73], [2.19, 3.09, 50.25], [4.38, 4.64, 50.24], [2.19, 0.0, 50.24], [4.38, 6.17, 47.97], [2.19, 1.54, 47.97], [4.38, 3.11, 47.97], [2.19, 3.07, 45.68], [4.38, 4.63, 45.68], [2.19, 0.02, 45.68], [4.38, 6.17, 43.4], [2.19, 1.54, 43.4], [4.38, 3.11, 43.4], [2.19, 3.07, 41.11], [4.38, 4.63, 41.11], [2.19, 0.02, 41.11], [4.38, 6.17, 38.83], [2.19, 1.54, 38.83], [4.38, 3.11, 38.83], [2.19, 3.07, 36.56], [4.38, 4.64, 36.56], [2.19, 0.02, 36.55], [4.38, 6.18, 34.29], [2.19, 1.54, 34.28], [4.38, 3.12, 34.29], [2.19, 3.09, 32.02], [4.38, 4.67, 32.05], [2.19, 0.06, 31.97]], "relaxed_positions_A": [[4.38, 0.11, 8.06], [2.19, 1.65, 8.13], [0.0, 3.16, 7.75], [2.19, 3.09, 10.07], [0.0, 4.64, 10.12], [2.19, 6.18, 10.15], [0.0, 0.0, 12.32], [2.19, 1.55, 12.32], [0.0, 3.1, 12.31], [2.19, 3.1, 14.49], [0.0, 4.65, 14.49], [2.19, 0.0, 14.49], [4.38, 0.0, 16.68], [2.19, 1.55, 16.68], [0.0, 3.1, 16.68], [2.19, 3.1, 18.87], [4.38, 4.65, 18.87], [2.19, 0.0, 18.87], [0.0, 0.0, 21.06], [2.19, 1.55, 21.06], [4.38, 3.1, 21.06], [2.19, 3.1, 23.25], [0.0, 4.65, 23.25], [2.19, 0.0, 23.25], [4.38, 6.19, 25.43], [2.19, 1.54, 25.44], [-0.0, 3.09, 25.43], [2.19, 3.09, 27.61], [4.38, 4.63, 27.61], [2.19, 6.18, 27.62], [4.38, 6.19, 29.8], [2.19, 1.51, 29.84], [4.38, 3.05, 29.75], [4.38, 0.07, 52.48], [2.19, 1.65, 52.38], [4.38, 3.25, 52.76], [2.19, 3.1, 50.28], [4.38, 4.66, 50.27], [2.19, 0.02, 50.27], [4.38, 6.19, 47.99], [2.19, 1.55, 47.99], [4.38, 3.13, 47.99], [2.19, 3.09, 45.71], [4.38, 4.65, 45.71], [2.19, 0.03, 45.71], [4.38, 6.19, 43.42], [2.19, 1.55, 43.42], [4.38, 3.13, 43.42], [2.19, 3.09, 41.14], [4.38, 4.65, 41.14], [2.19, 0.03, 41.14], [4.38, 6.19, 38.86], [2.19, 1.55, 38.86], [4.38, 3.13, 38.86], [2.19, 3.09, 36.58], [4.38, 4.65, 36.58], [2.19, 0.03, 36.58], [4.38, 6.2, 34.3], [2.19, 1.56, 34.3], [4.38, 3.13, 34.31], [2.19, 3.09, 32.02], [4.38, 4.68, 32.08], [2.19, 0.07, 31.98]], "largest_force_eV_per_A": 0.032}, "notes_on_the_results": {"warnings": ["Alone, the slab of ScPtSb has states deep in its gap, as a face that isn't fully reconstructed does. Its bare levels, the dipole and the work may therefore be far from a real surface's."]}, "run_times": ["structure search with the learned potential PET-MAD and D3 (63 atoms): 121 s on 16 vCPUs (AMD EPYC).", "r²SCAN+rVV10 potentials and edges of a bulk crystal in our DFT code, 2 runs (3 atoms): 5 to 10 s each on 16 vCPUs (AMD EPYC).", "HSE06 band edges of a bulk crystal in our DFT code, 2 runs (3 atoms): 7 to 10 s each on 16 vCPUs (AMD EPYC).", "r²SCAN+rVV10 relaxation of a slab in our DFT code, 3 runs (30 to 63 atoms): 52 to 329 s each on 16 vCPUs (AMD EPYC, Intel Xeon).", "r²SCAN+rVV10 single point of a slab in our DFT code, 3 runs (30 to 63 atoms): 32 to 205 s each on 16 vCPUs (Intel Xeon)."]}